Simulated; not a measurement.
{"material": "amorphous Al₅₂Si₂₇Mg₁₃Ti₈ oxide", "family": "silicate, aluminate and oxynitride glasses", "design": {"Al": 52, "Mg": 13, "Sr": 0, "La": 0, "Y": 0, "Sc": 0, "Ta": 0, "Ti": 8, "nitrogen": 0}, "nominal_atomic_percent": {"Al": 19.92, "Si": 10.35, "Mg": 4.98, "Ti": 3.06, "O": 61.69}, "method": "One small cell of this glass, which a learned potential quenched from the melt. r²SCAN in the DFT code relaxed the atoms without spin, in a cell whose volume the potential had set, and HSE06 was run on the result. A gap lies between a cell's highest filled and lowest empty levels at Γ, so tail and defect states count. The formation energy is from the elements' crystals and O₂ and N₂ molecules, with no correction. The quench is many orders of magnitude faster than any real melt's, and the glass has no hydrogen or pores, so a deposited film may be denser or lighter. This composition may crystallise or unmix when it is really melted.", "check_against_measurements": "None of these values has been checked against measurements.", "atoms_in_the_cell": {"Al": 16, "Mg": 4, "O": 50, "Si": 9, "Ti": 2}, "shows_crystalline_order": false, "formation_energy_ev_per_atom": -3.029, "r2scan_gap_ev": 3.103, "hse06_gap_ev": 4.473, "relaxation": {"converged": true, "steps": 5, "energy_change_ev": -0.076, "largest_force_left_ev_per_angstrom": 0.052}, "structure_from_the_learned_potential": {"cubic_cell_side_angstrom": 10.103, "positions_angstrom": {"Al": [[3.948, 2.429, 4.795], [9.546, 2.836, 6.172], [5.674, 4.428, 4.102], [7.2, 1.666, 4.375], [2.115, 1.926, 2.294], [8.608, 7.143, 0.77], [6.548, 4.799, 8.775], [2.815, 7.94, 5.16], [7.225, 6.313, 6.129], [6.538, 5.16, 1.695], [0.388, 9.491, 1.177], [7.046, 0.417, 9.947], [6.947, 7.608, 8.411], [5.345, 7.617, 0.339], [10.018, 5.203, 8.599], [4.008, 5.336, 6.184]], "Mg": [[2.698, 6.689, 8.293], [3.071, 5.181, 3.011], [0.769, 7.392, 3.188], [3.731, 9.785, 2.836]], "O": [[5.012, 5.023, 2.575], [7.819, 2.201, 6.012], [2.424, 6.718, 4.016], [6.17, 3.396, 7.734], [8.58, 7.929, 9.179], [3.826, 3.179, 9.868], [3.463, 7.613, 9.803], [0.722, 9.125, 9.607], [3.081, 1.454, 3.667], [0.674, 6.823, 8.161], [1.462, 4.568, 9.52], [4.187, 9.033, 4.75], [9.866, 5.58, 2.813], [3.186, 1.068, 1.188], [3.617, 1.943, 6.37], [2.087, 6.241, 1.496], [5.756, 5.464, 5.596], [5.674, 6.441, 9.042], [6.87, 4.301, 0.273], [5.709, 1.27, 0.584], [5.693, 2.641, 4.329], [0.268, 1.289, 5.881], [6.913, 6.874, 1.265], [1.96, 2.352, 8.256], [7.586, 1.214, 8.509], [6.296, 8.889, 9.586], [8.565, 0.552, 0.824], [7.368, 4.69, 3.286], [8.303, 1.908, 3.105], [5.835, 0.765, 6.701], [8.487, 6.276, 4.969], [4.389, 8.04, 1.848], [9.613, 3.18, 1.154], [3.968, 0.784, 8.767], [7.699, 5.872, 7.782], [9.727, 3.914, 7.521], [9.794, 9.079, 7.117], [0.566, 1.008, 2.034], [9.55, 8.149, 1.831], [1.925, 3.671, 2.229], [1.266, 8.886, 5.0], [3.319, 4.737, 7.74], [9.537, 3.812, 4.725], [3.74, 4.227, 4.791], [2.136, 9.982, 7.134], [3.411, 6.969, 6.501], [6.779, 10.058, 4.367], [6.666, 7.971, 6.647], [9.47, 5.702, 0.155], [1.969, 8.823, 1.924]], "Si": [[2.67, 3.694, 8.831], [6.808, 1.957, 7.337], [0.774, 9.911, 6.194], [2.931, 1.206, 7.59], [4.235, 1.59, 0.063], [2.883, 7.635, 1.228], [10.058, 8.281, 8.492], [8.854, 5.037, 3.991], [9.152, 1.754, 1.781]], "Ti": [[0.598, 4.661, 1.305], [5.791, 9.397, 5.649]]}}, "structure_relaxed_by_dft": {"cubic_cell_side_angstrom": 10.103, "positions_angstrom": {"Al": [[3.92, 2.435, 4.806], [9.567, 2.836, 6.154], [5.653, 4.424, 4.099], [7.177, 1.653, 4.381], [2.119, 1.934, 2.293], [8.61, 7.142, 0.785], [6.547, 4.779, 8.786], [2.82, 7.948, 5.171], [7.243, 6.306, 6.134], [6.537, 5.127, 1.691], [0.407, 9.489, 1.173], [7.042, 0.431, 9.939], [6.952, 7.591, 8.416], [5.345, 7.614, 0.342], [10.002, 5.22, 8.571], [4.003, 5.327, 6.187]], "Mg": [[2.695, 6.7, 8.288], [3.06, 5.204, 2.992], [0.779, 7.377, 3.168], [3.715, 9.776, 2.85]], "O": [[5.003, 5.017, 2.565], [7.826, 2.194, 6.003], [2.432, 6.741, 4.015], [6.18, 3.382, 7.733], [8.584, 7.937, 9.188], [3.829, 3.206, 9.869], [3.458, 7.609, 9.801], [0.743, 9.121, 9.609], [3.047, 1.451, 3.684], [0.669, 6.839, 8.147], [1.443, 4.57, 9.517], [4.183, 9.053, 4.76], [9.843, 5.581, 2.79], [3.209, 1.094, 1.196], [3.61, 1.962, 6.388], [2.062, 6.274, 1.505], [5.762, 5.455, 5.602], [5.688, 6.432, 9.059], [6.842, 4.25, 0.274], [5.73, 1.31, 0.588], [5.671, 2.628, 4.323], [0.306, 1.302, 5.873], [6.92, 6.843, 1.261], [1.968, 2.347, 8.274], [7.586, 1.207, 8.495], [6.302, 8.89, 9.592], [8.567, 0.556, 0.808], [7.365, 4.653, 3.291], [8.271, 1.873, 3.094], [5.838, 0.752, 6.69], [8.504, 6.245, 4.972], [4.38, 8.036, 1.851], [9.576, 3.194, 1.206], [3.996, 0.808, 8.78], [7.697, 5.86, 7.793], [9.736, 3.927, 7.485], [9.801, 9.11, 7.127], [0.56, 1.02, 2.022], [9.556, 8.162, 1.834], [1.922, 3.673, 2.189], [1.28, 8.899, 5.021], [3.299, 4.748, 7.747], [9.573, 3.794, 4.69], [3.74, 4.235, 4.778], [2.154, 9.982, 7.155], [3.431, 6.972, 6.504], [6.772, 10.032, 4.369], [6.683, 7.96, 6.651], [9.451, 5.699, 0.137], [1.983, 8.845, 1.928]], "Si": [[2.658, 3.698, 8.839], [6.814, 1.952, 7.325], [0.799, 9.923, 6.208], [2.946, 1.213, 7.611], [4.252, 1.622, 0.07], [2.878, 7.65, 1.217], [10.054, 8.293, 8.496], [8.853, 5.013, 3.979], [9.14, 1.728, 1.787]], "Ti": [[0.567, 4.644, 1.294], [5.794, 9.388, 5.658]]}}, "run_times": ["a learned potential's quench at 7 K/ps in LAMMPS, 4 melts to a run, 4 runs (399 to 402 atoms): 3,214 to 5,172 s each on 4 vCPUs (AMD EPYC, Intel Xeon).", "a learned potential's quench of 6 small cells in LAMMPS (81 atoms): 313 s on 4 vCPUs (AMD EPYC).", "r²SCAN relaxation, 6 runs (78 to 81 atoms): 20 to 57 s each on 16 vCPUs (AMD EPYC, Intel Xeon).", "r²SCAN single point, 6 runs (78 to 81 atoms): 7 to 11 s each on 16 vCPUs (AMD EPYC).", "HSE06 single point, 6 runs (78 to 81 atoms): 13 to 31 s each on 16 vCPUs (AMD EPYC, Intel Xeon)."]}